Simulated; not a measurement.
{"series": "Reactions of Ru(CH3)Cp(CO) in the gas: oxidative addition", "what_changes": "the other molecule", "about": "These values are gathered from the members' own records, and the series may have further members that aren't given here. A pair of members is compared in the methods that have both. The methods disagree on it if two put it in opposite orders, each by more than any stated margin, and it's otherwise too close to tell if one is within that margin. Signs are counted likewise. A percentage is null where the mean size is within the margin. Agreement between methods doesn't show that they're right.", "quantities": [{"quantity": "the reaction's enthalpy at 298 K, in kJ/mol", "methods_and_checks": ["Single points in def2-TZVPD in PySCF, on ωB97X-D3(BJ) structures (or in a few cases ωB97X-V's) that the learned potential OrbMol-v2 proposed, with harmonic thermal terms. Each is one reaction of free molecules in the gas, which was listed by rule, and the pair may react faster in another way. Against measurements on small molecules, ωB97M-V missed three of our five marks. Its reaction enthalpies are off by 7 kJ/mol on average (8%) in 27 cases with no transition metal, which passed, and by 20 (24%) in 14 with one, which missed. Its 16 rates of abstraction are off threefold on average, which passed. Its 12 other rates are off twentyfold, and their changes between like cases by 106%, which missed. The worst are its only two of transition metals: Ti(NMe2)4 with NH3 is ten million times too slow, for no known reason, and Fe(CO)4 with H2, which changes spin, 20,000 times too fast. Its 20 activation energies are off by 7 kJ/mol (42%), which missed. In that order CCSD(T), which lacks that Ti case, is off by 6%, 16%, elevenfold, eightfold and 21%. Four more cases have no calculated rate. Nearly all the rates are of silanes and germanes, and none is of Mo, W, Ru, Rh or Ir, nor of an exchange between centres, a silylation, an addition to an oxo or a transfer of O."], "members": [{"member": "Ru(CH3)Cp(CO) + CH3CH2I → Ru(C2H5)(CH3)CpI(CO) (Cp is cyclopentadienyl, C5H5)", "note": "Its own record has doubts.", "ωB97M-V": -97.2, "PW6B95-D3(BJ)": -98.0, "PBE0-D3(BJ)": -101.6, "r²SCAN-D4": -108.5}, {"member": "Ru(CH3)Cp(CO) + CH3OH → RuH(CH3O)(CH3)Cp(CO) (Cp is cyclopentadienyl, C5H5)", "note": "Its own record has doubts.", "ωB97M-V": 6.2, "PW6B95-D3(BJ)": 9.6, "PBE0-D3(BJ)": 2.0, "r²SCAN-D4": -26.6}, {"member": "Ru(CH3)Cp(CO) + CH4 → RuH(CH3)2Cp(CO) (Cp is cyclopentadienyl, C5H5)", "note": "Its own record has doubts.", "ωB97M-V": 4.9, "PW6B95-D3(BJ)": 14.4, "PBE0-D3(BJ)": -0.7, "r²SCAN-D4": -9.8}, {"member": "Ru(CH3)Cp(CO) + Cl2 → Ru(CH3)CpCl2(CO) (Cp is cyclopentadienyl, C5H5)", "ωB97M-V": -253.2, "PW6B95-D3(BJ)": -252.8, "PBE0-D3(BJ)": -255.5, "r²SCAN-D4": -276.0}, {"member": "Ru(CH3)Cp(CO) + GeH4 → RuH(GeH3)(CH3)Cp(CO) (Cp is cyclopentadienyl, C5H5)", "note": "Its own record has doubts.", "ωB97M-V": -142.1, "PW6B95-D3(BJ)": -136.9, "PBE0-D3(BJ)": -152.1, "r²SCAN-D4": -152.6}, {"member": "Ru(CH3)Cp(CO) + H2O → RuH(CH3)Cp(OH)(CO) (Cp is cyclopentadienyl, C5H5)", "note": "Its own record has doubts.", "ωB97M-V": 13.7, "PW6B95-D3(BJ)": 18.4, "PBE0-D3(BJ)": 11.8, "r²SCAN-D4": -13.0}, {"member": "Ru(CH3)Cp(CO) + HBr → RuH(CH3)CpBr(CO) (Cp is cyclopentadienyl, C5H5)", "note": "Its own record has doubts.", "ωB97M-V": -117.5, "PW6B95-D3(BJ)": -114.7, "PBE0-D3(BJ)": -124.6, "r²SCAN-D4": -133.0}, {"member": "Ru(CH3)Cp(CO) + HCl → RuH(CH3)CpCl(CO) (Cp is cyclopentadienyl, C5H5)", "note": "Its own record has doubts.", "ωB97M-V": -92.8, "PW6B95-D3(BJ)": -89.6, "PBE0-D3(BJ)": -98.7, "r²SCAN-D4": -111.5}, {"member": "Ru(CH3)Cp(CO) + HI → RuH(CH3)CpI(CO) (Cp is cyclopentadienyl, C5H5)", "note": "Its own record has doubts.", "ωB97M-V": -137.5, "PW6B95-D3(BJ)": -136.2, "PBE0-D3(BJ)": -147.3, "r²SCAN-D4": -150.6}, {"member": "Ru(CH3)Cp(CO) + N2H4 → Ru(CH3)(NH2)2Cp(CO) (Cp is cyclopentadienyl, C5H5)", "note": "Its own record has doubts.", "ωB97M-V": -52.0, "PW6B95-D3(BJ)": -54.3, "PBE0-D3(BJ)": -57.5, "r²SCAN-D4": -96.2}, {"member": "Ru(CH3)Cp(CO) + NH3 → RuH(CH3)(NH2)Cp(CO) (Cp is cyclopentadienyl, C5H5)", "note": "Its own record has doubts.", "ωB97M-V": 20.6, "PW6B95-D3(BJ)": 24.5, "PBE0-D3(BJ)": 13.0, "r²SCAN-D4": -6.5}, {"member": "Ru(CH3)Cp(CO) + Si2H6 → Ru(SiH3)2(CH3)Cp(CO) (Cp is cyclopentadienyl, C5H5)", "note": "Its own record has doubts.", "ωB97M-V": -188.5, "PW6B95-D3(BJ)": -179.0, "PBE0-D3(BJ)": -188.4, "r²SCAN-D4": -183.2}, {"member": "Ru(CH3)Cp(CO) + SiH2Cl2 → Ru(SiH2Cl)(CH3)CpCl(CO) (Cp is cyclopentadienyl, C5H5)", "note": "Its own record has doubts.", "ωB97M-V": -94.5, "PW6B95-D3(BJ)": -97.5, "PBE0-D3(BJ)": -104.1, "r²SCAN-D4": -103.0}, {"member": "Ru(CH3)Cp(CO) + SiH2Cl2 → RuH(SiHCl2)(CH3)Cp(CO) (Cp is cyclopentadienyl, C5H5)", "note": "Its own record has doubts.", "ωB97M-V": -176.3, "PW6B95-D3(BJ)": -170.9, "PBE0-D3(BJ)": -186.9, "r²SCAN-D4": -185.4}, {"member": "Ru(CH3)Cp(CO) + SiH4 → RuH(SiH3)(CH3)Cp(CO) (Cp is cyclopentadienyl, C5H5)", "note": "Its own record has doubts.", "ωB97M-V": -146.5, "PW6B95-D3(BJ)": -141.5, "PBE0-D3(BJ)": -158.3, "r²SCAN-D4": -158.5}], "agreement": {"margin": 4.0, "all methods": {"on_each_member's_sign": {"agree": 11, "disagree": 4}, "on_each_pair's_order": {"agree": 96, "disagree": 1, "too_close_to_tell": 8}}, "PW6B95-D3(BJ) against ωB97M-V": {"on_each_member's_sign": {"agree": 15, "disagree": 0}, "on_each_pair's_order": {"agree": 100, "disagree": 0, "too_close_to_tell": 5}, "mean_difference": 3.21, "mean_absolute_difference_as_percent_of_the_mean_size": 3.9, "mean_absolute_difference_in_changes_between_members_as_percent_of_their_mean_size": 4.5}, "PBE0-D3(BJ) against ωB97M-V": {"on_each_member's_sign": {"agree": 13, "disagree": 0, "too_close_to_tell": 2}, "on_each_pair's_order": {"agree": 99, "disagree": 0, "too_close_to_tell": 6}, "mean_difference": -6.41, "mean_absolute_difference_as_percent_of_the_mean_size": 6.2, "mean_absolute_difference_in_changes_between_members_as_percent_of_their_mean_size": 4.3}, "r²SCAN-D4 against ωB97M-V": {"on_each_member's_sign": {"agree": 11, "disagree": 4}, "on_each_pair's_order": {"agree": 97, "disagree": 0, "too_close_to_tell": 8}, "mean_difference": -17.4, "mean_absolute_difference_as_percent_of_the_mean_size": 17.6, "mean_absolute_difference_in_changes_between_members_as_percent_of_their_mean_size": 13.9}}}, {"quantity": "the enthalpy of the fastest path's highest saddle over the free reactants at 298 K, in kJ/mol", "methods_and_checks": ["Single points in def2-TZVPD in PySCF, on ωB97X-D3(BJ) structures (or in a few cases ωB97X-V's) that the learned potential OrbMol-v2 proposed, with harmonic thermal terms. Each is one reaction of free molecules in the gas, which was listed by rule, and the pair may react faster in another way. Against measurements on small molecules, ωB97M-V missed three of our five marks. Its reaction enthalpies are off by 7 kJ/mol on average (8%) in 27 cases with no transition metal, which passed, and by 20 (24%) in 14 with one, which missed. Its 16 rates of abstraction are off threefold on average, which passed. Its 12 other rates are off twentyfold, and their changes between like cases by 106%, which missed. The worst are its only two of transition metals: Ti(NMe2)4 with NH3 is ten million times too slow, for no known reason, and Fe(CO)4 with H2, which changes spin, 20,000 times too fast. Its 20 activation energies are off by 7 kJ/mol (42%), which missed. In that order CCSD(T), which lacks that Ti case, is off by 6%, 16%, elevenfold, eightfold and 21%. Four more cases have no calculated rate. Nearly all the rates are of silanes and germanes, and none is of Mo, W, Ru, Rh or Ir, nor of an exchange between centres, a silylation, an addition to an oxo or a transfer of O."], "members": [{"member": "Ru(CH3)Cp(CO) + CH3CH2I → Ru(C2H5)(CH3)CpI(CO) (Cp is cyclopentadienyl, C5H5)", "note": "Its own record has doubts.", "ωB97M-V": 44.9, "PW6B95-D3(BJ)": 30.5, "PBE0-D3(BJ)": 28.3, "r²SCAN-D4": 17.0}, {"member": "Ru(CH3)Cp(CO) + CH3OH → RuH(CH3O)(CH3)Cp(CO) (Cp is cyclopentadienyl, C5H5)", "note": "Its own record has doubts.", "ωB97M-V": 36.5, "PW6B95-D3(BJ)": 37.2, "PBE0-D3(BJ)": 27.1, "r²SCAN-D4": -0.8}, {"member": "Ru(CH3)Cp(CO) + CH4 → RuH(CH3)2Cp(CO) (Cp is cyclopentadienyl, C5H5)", "note": "Its own record has doubts.", "ωB97M-V": 12.6, "PW6B95-D3(BJ)": 21.1, "PBE0-D3(BJ)": 5.1, "r²SCAN-D4": -1.2}, {"member": "Ru(CH3)Cp(CO) + H2O → RuH(CH3)Cp(OH)(CO) (Cp is cyclopentadienyl, C5H5)", "note": "Its own record has doubts.", "ωB97M-V": 45.1, "PW6B95-D3(BJ)": 46.0, "PBE0-D3(BJ)": 35.7, "r²SCAN-D4": 10.2}, {"member": "Ru(CH3)Cp(CO) + NH3 → RuH(CH3)(NH2)Cp(CO) (Cp is cyclopentadienyl, C5H5)", "note": "Its own record has doubts.", "ωB97M-V": 45.4, "PW6B95-D3(BJ)": 48.3, "PBE0-D3(BJ)": 35.0, "r²SCAN-D4": 17.9}, {"member": "Ru(CH3)Cp(CO) + SiH2Cl2 → Ru(SiH2Cl)(CH3)CpCl(CO) (Cp is cyclopentadienyl, C5H5)", "note": "Its own record has doubts.", "ωB97M-V": -44.8, "PW6B95-D3(BJ)": -48.8, "PBE0-D3(BJ)": -54.4, "r²SCAN-D4": -53.2}], "agreement": {"margin": 4.0, "all methods": {"on_each_member's_sign": {"agree": 4, "disagree": 0, "too_close_to_tell": 2}, "on_each_pair's_order": {"agree": 10, "disagree": 2, "too_close_to_tell": 3}}, "PW6B95-D3(BJ) against ωB97M-V": {"on_each_member's_sign": {"agree": 6, "disagree": 0}, "on_each_pair's_order": {"agree": 11, "disagree": 1, "too_close_to_tell": 3}, "mean_difference": -0.9, "mean_absolute_difference_as_percent_of_the_mean_size": 13.7, "mean_absolute_difference_in_changes_between_members_as_percent_of_their_mean_size": 24.3}, "PBE0-D3(BJ) against ωB97M-V": {"on_each_member's_sign": {"agree": 6, "disagree": 0}, "on_each_pair's_order": {"agree": 11, "disagree": 0, "too_close_to_tell": 4}, "mean_difference": -10.5, "mean_absolute_difference_as_percent_of_the_mean_size": 27.4, "mean_absolute_difference_in_changes_between_members_as_percent_of_their_mean_size": 8.7}, "r²SCAN-D4 against ωB97M-V": {"on_each_member's_sign": {"agree": 4, "disagree": 0, "too_close_to_tell": 2}, "on_each_pair's_order": {"agree": 11, "disagree": 0, "too_close_to_tell": 4}, "mean_difference": -25.0, "mean_absolute_difference_as_percent_of_the_mean_size": 65.3, "mean_absolute_difference_in_changes_between_members_as_percent_of_their_mean_size": 37.4}}}]}